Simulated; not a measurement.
{"reaction": "TaClI4 + HCl → TaCl2I3 + HI", "what": "Protolysis in the gas: the Cl of HCl takes the place of I on Ta, and that leaves with its H.", "about": "One reaction of two uncharged molecules in the gas. The first is a precursor for atomic layer or chemical vapour deposition, a fragment of one or the product of its earlier exchanges, and the other a co-reactant, etchant, by-product or radical that it may meet. Such reactions run where doses overlap, and are only analogues of those on a surface. The reaction was listed by rule, so the same pair may react faster in another way, and its molecules may never have been made. Each is taken as a monomer, though some, such as BH3 and many of Al's, dimerise. Formulas show which atoms are joined, and no multiple bonds.", "method": {"program": "PySCF 2.15.1, in Gaussian basis sets with density fitting. Elements beyond Kr have scalar-relativistic core potentials, and lighter ones no relativity.", "search": "The learned potential OrbMol-v2 searched each molecule's shapes, conformers and spins. It sought the path from random guesses with the bonds half made, and by drawing the free molecules together, and followed each saddle down on both sides. Isomers of one complex are taken to interconvert freely.", "structures": "The lowest few forms of each molecule and the lowest path's saddles were relaxed in ωB97X-D3(BJ), in def2-TZVP with def2-SVP on C and H. So were that path's intermediates, and the reactants' complex and the deepest one where the potential binds them by over 34 kJ/mol, in one whole spin. That functional also gave the harmonic vibrations (by finite differences), the dipoles, the Mayer bond orders and the Hirshfeld charges, whose free atoms are spherical, spin-restricted Hartree–Fock ones.", "energies": "Single points on those structures in def2-TZVPD, with no counterpoise correction. ωB97M-V is the main method, and each molecule has the spin that is lowest in it. Open shells are unrestricted, and so is a singlet saddle, pair's complex or molecule with a partly filled d shell, where ωB97X-D3(BJ) finds that lower. Those states were tested for stability only in that functional, from which the others start. The d⁰ molecules of Cr, Ru and Os were tested too, unless a doubt says otherwise, but are taken as open shells only where all four functionals prefer that by 8 kJ/mol or more, since exact exchange favours it. Other singlet molecules are restricted and untested. r²SCAN has no exact exchange, and usually puts barriers too low. Spin–orbit coupling is left out, but for the levels of free O, OH and halogen atoms, which are from separate first-order PBE0 runs in our DFT code.", "CCSD(T)": "On restricted Hartree–Fock orbitals with a frozen core, in def2-TZVPP, plus MP2's change on going to def2-QZVPP. It isn't extrapolated to a complete basis. Transition metals' outer s and p shells, and the d shells of Ga to Br and In to I, are correlated in these valence bases with no counterpoise correction, which overbinds their saddles and complexes (by up to 26 kJ/mol, or 39%, in a few tests in MP2).", "thermal_terms": "Ideal gases at 1 bar, of rigid rotors with unscaled harmonic vibrations, each in one conformer. The entropy of modes under about 100 cm⁻¹ is damped by Grimme's formula. All the methods share these terms.", "rates": "Transition-state theory from the free reactants over each saddle, with Eckart's tunnelling. That is in series with their meeting, as hard spheres 5 Å across, and with the products' parting, by detailed balance with such a meeting (or for a single product, with its falling apart at kT/h). They're forward rates, in the limit of high pressure, with any complex in a steady state. An error of 10 kJ/mol changes one eightfold at 300 °C. The shared entropies' error can be tenfold too, and isn't in the spread."}, "known_errors": ["Against measurements on small molecules, ωB97M-V missed three of our five marks. Its reaction enthalpies are off by 7 kJ/mol on average (8%) in 27 cases with no transition metal, which passed, and by 20 (24%) in 14 with one, which missed. Its 16 rates of abstraction are off threefold on average, which passed. Its 12 other rates are off twentyfold, and their changes between like cases by 106%, which missed. The worst are its only two of transition metals: Ti(NMe2)4 with NH3 is ten million times too slow, for no known reason, and Fe(CO)4 with H2, which changes spin, 20,000 times too fast. Its 20 activation energies are off by 7 kJ/mol (42%), which missed. In that order CCSD(T), which lacks that Ti case, is off by 6%, 16%, elevenfold, eightfold and 21%. Four more cases have no calculated rate. Nearly all the rates are of silanes and germanes, and none is of Mo, W, Ru, Rh or Ir, nor of an exchange between centres, a silylation, an addition to an oxo or a transfer of O.", "In 47 random cases with a rate, most of them small, a separate search from other random starts gave one over ten times higher in 1 (2%), by 300,000 times, and over ten times lower in 2.", "DFT refines only the potential's lowest saddle for a stage, unless that fails. "], "molecules": {"TaClI4": {"spin": "singlet", "reacting_bonds": ["Ta–I 2.61 Å, order 1.26"], "charges_e": ["Ta +0.38"], "dipole_D": 0.32, "symmetry_number": 3}, "HCl": {"spin": "singlet", "reacting_bonds": ["H–Cl 1.28 Å, order 0.99"], "dipole_D": 1.26, "symmetry_number": 1}, "TaCl2I3": {"spin": "singlet", "reacting_bonds": ["Ta–Cl 2.31 Å, order 1.17"], "charges_e": ["Ta +0.42"], "dipole_D": 0.02, "symmetry_number": 6}, "HI": {"spin": "singlet", "reacting_bonds": ["H–I 1.61 Å, order 0.99"], "dipole_D": 0.51, "symmetry_number": 1}}, "reaction_enthalpy_at_298_K_kJ_mol": {"ωB97M-V": -22.8, "PW6B95-D3(BJ)": -13.3, "PBE0-D3(BJ)": -13.9, "r²SCAN-D4": -22.3, "CCSD(T)": -11.0, "range": "11.8 kJ/mol, 71% of their mean size", "signs": "agree"}, "of_which_zero_point_kJ_mol": -1.9, "reaction_entropy_at_298_K_J_mol_K": -0.2, "ωB97M-V_reaction_free_energy_at_1_bar_kJ_mol": {"100 °C": -23.1, "200 °C": -23.5, "300 °C": -24.1, "400 °C": -24.7}, "paths": [{"whole_spin": "singlet", "tries": 192, "path": "The lowest found. A lower one may exist.", "stages": [{"saddle_between": "the reactants' complex and the products' complex, by descents in DFT", "imaginary_mode_cm-1": "627i", "enthalpy_over_the_free_reactants_at_298_K_kJ_mol": {"ωB97M-V": 18.6, "PW6B95-D3(BJ)": 10.8, "PBE0-D3(BJ)": 5.5, "r²SCAN-D4": 4.0, "CCSD(T)": 14.8, "range": "14.6 kJ/mol, 136% of their mean size", "signs": "agree"}, "of_which_zero_point_kJ_mol": -4.7, "entropy_at_298_K_J_mol_K": -142.4, "parting": ["Ta–I 2.92 Å, order 0.61", "H–Cl 1.63 Å, order 0.35"], "forming": ["Ta–Cl 2.54 Å, order 0.67", "H–I 1.82 Å, order 0.56"], "charge_on_the_first_reactants_atoms_e": 0.03, "structure_Å": "Ta 0.00 0.00 0.00; Cl -0.67 -2.19 -0.21; I -2.77 0.56 -0.73; I 0.68 0.20 -2.50; I 0.17 2.61 0.43; I 2.24 -0.56 1.17; Cl -1.30 -0.07 2.17; H -2.41 0.26 1.02"}]}], "rates": {"°C": [100, 200, 300, 400], "log10_rate_constant_cm3_per_molecule_and_s": {"ωB97M-V": [-16.3, -15.7, -15.2, -14.8], "PW6B95-D3(BJ)": [-15.3, -14.8, -14.5, -14.2], "PBE0-D3(BJ)": [-14.5, -14.2, -14.0, -13.8], "r²SCAN-D4": [-14.3, -14.1, -13.8, -13.7], "CCSD(T)": [-15.8, -15.2, -14.8, -14.5], "range": [2.0, 1.6, 1.4, 1.1]}, "ωB97M-V_log10_chance_per_collision": [-6.9, -6.3, -5.8, -5.5], "ωB97M-V_limited_at_300_°C_by": "a saddle", "ωB97M-V_tunnelling_factor_at_the_highest_saddle": [1.3, 1.2, 1.1, 1.1]}, "run_times": ["search over shapes, conformers and spins, with the learned potential OrbMol-v2, 4 runs (2 to 6 atoms): 7 to 23 s each on 4 vCPUs (AMD EPYC, Intel Xeon).", "ωB97X-D3(BJ) relaxations and vibrations, and single points in four functionals, in PySCF, 2 runs (6 atoms): 1,245 to 1,823 s each on 8 vCPUs (AMD EPYC, Intel Xeon).", "ωB97X-D3(BJ) relaxations and vibrations, and single points in four functionals, in PySCF, 2 runs (2 atoms): 8 to 11 s each on 4 vCPUs (AMD EPYC).", "search for a reaction's path, with the learned potential OrbMol-v2, 2 runs (8 atoms): 134 to 216 s each on 16 vCPUs (AMD EPYC).", "ωB97X-D3(BJ) saddle search and vibrations, and single points in four functionals, in PySCF (8 atoms): 2,709 s on 16 vCPUs (AMD EPYC).", "CCSD(T) in a triple-zeta basis, and MP2 in that and a quadruple-zeta one, in PySCF (8 atoms): 5,720 s on 32 vCPUs (AMD EPYC).", "CCSD(T) in a triple-zeta basis, and MP2 in that and a quadruple-zeta one, in PySCF, 2 runs (6 atoms): 1,563 to 3,257 s each on 16 vCPUs (AMD EPYC).", "CCSD(T) in a triple-zeta basis, and MP2 in that and a quadruple-zeta one, in PySCF, 2 runs (2 atoms): 4 to 5 s each on 4 vCPUs (AMD EPYC)."]}